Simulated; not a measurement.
{"property": "local vibrational modes of a defect", "host": "polar orthorhombic HfO₂", "formula": "HfO2", "defect": "C on a site of O paired with Ti on a site of Hf", "symbol": "C_O–Ti_Hf", "charge": "-2", "space_group_of_the_host": "Pca2_1", "series": ["Local modes of C on a site of O paired with another defect, in polar orthorhombic HfO₂", "Local modes of C_O–Ti_Hf in polar orthorhombic HfO₂, by charge", "Local modes of C_O–Ti_Hf(-2) across hosts"], "method": "Every value is calculated by DFT, and not measured, in the plane-wave PAW program VASP 6.6.1, and is in the meta-GGA r²SCAN unless it's under another method's name. The cell has 96 sites, on the lattice of r²SCAN in our DFT code, with one mean-value k-point, a cutoff of 500 eV and the PAW files C_GW_new, Hf_sv_GW, O_GW_new and Ti_sv_GW. Its charge has a uniform background, and its forces no correction for that. Each run began with a rough one in PBEsol, from neutral atoms, whose mismatch in charge can set off a BRMIX warning there. The form and spin that it starts from were the lowest at this charge in HSE06, in a search of many sites, shapes and spins in our DFT code, on an earlier build, in which this charge is stable for some Fermi levels. That leaves out states whose carrier spreads into the host's bands. Such a search misses a lower form in about 4% of cases. r²SCAN relaxed that start, and moved the light atom (C#1) by ±0.02 Å along three axes. The other force constants began as the perfect supercell's in r²SCAN, with guessed springs for new bonds. Those that a local mode needs were then calculated, by further moves along it, until at least 95% of it lay along calculated moves. That analysis is by our own code. To compare methods, the screened hybrid HSE06 and the GGAs PBEsol and RPBE were each set to relax the defect in that cell, and to move it there along the highest of those modes, up to three (only the highest of a degenerate set), allowing for a small change in their shape. As a check, r²SCAN did the same in a larger cell, of 144 sites. All keep that one lattice. Each method's own would change its values. There is no dispersion term, spin–orbit coupling, temperature or zero-point expansion of the lattice.", "lab_check": "For modes of heavier atoms, r²SCAN passed a check against 45 measured lines in semiconductors, with none in an oxide. It found no mode for one. Its harmonic values of the rest were 2.0% off on average and 9% at worst, and its changes between defects in one host were 8% off, with the right sign in 269 of the 270 that were over 3%. HSE06 was about 2% off, and PBEsol and RPBE 3 to 4% too low. Over both H and heavier atoms, 45 isotope shifts were 4.6% off. Most of the measured lines were read in abstracts, reviews and tables, and no mode in a gap of the host's bands was among them.", "known_error": "In 95 defects in oxides, nitrides and other crystals with wide gaps, a cell of about twice this size changed local modes by 0.5% on average and 2.6% at most, but for one that relaxed otherwise. A 2×2×2 k-mesh changed those of about 120 defects by 0.2% on average and 3% at most. Harder PAW files at 950 eV changed 115 defects' modes by 0.5% on average and 7% at most. Moving every atom changed three defects' by at most 0.2%. A mode near a band's edge can count as local in one cell and not in another, and one can be missed if it's weakly localised, above all in a gap, or if it lies mostly on a displaced neighbour. Under 1,000 cm⁻¹ HSE06's values, which come from its forces, are now and then rough. ", "definitions": "A local mode here lies outside the perfect crystal's phonon bands (over 1% above their top, or in a gap and 2.5% clear of them), and has at least 30% of its kinetic energy on the light atoms and their neighbours. The defect's other atoms may have modes of their own, which are given apart, and only where they were calculated and lie over 2% above the bands. The point group is that of the atoms within about 3 Å of the defect, to 0.05 Å. Modes that it makes degenerate are given as one, at their mean, since the cell's shape and its k-points can split them, and can lower the point group too. Wavenumbers are harmonic unless they're called anharmonic, and are for each element's commonest isotope. Whether a mode shows in infrared absorption or Raman scattering isn't calculated. A light atom's force constants and own wavenumbers are with every other atom held, along its three principal axes, and aren't lines of a spectrum. Its quartiles are those of the wavenumbers among which its kinetic energy along that axis is shared once all atoms move. Inside the host's bands these are rough, since they rest mostly on the perfect crystal's force constants, and are no sharp lines. A small v is a vacancy.", "structure_in_r²SCAN": {"shape": "One C lies on a 4-fold site of O, with 1 Ti at 1.86 Å, 3 Hf at 2.16 to 2.20 Å and 6 O at 2.61 to 2.79 Å. One Ti lies on a 7-fold site of Hf, with 1 C at 1.86 Å and 6 O at 2.03 to 2.35 Å. Those two atoms are 1.86 Å apart.", "point_group": "C1", "atoms_Å": {"C#1": "0.000 0.000 0.000", "Ti#2": "-1.290 -0.797 -1.079", "Hf#3": "-1.016 1.411 1.281", "Hf#4": "1.201 1.394 -1.201", "Hf#5": "1.572 -0.842 1.292", "O#6": "0.237 0.156 -2.591", "O#7": "0.203 0.095 2.646", "O#8": "0.709 2.493 0.601", "O#9": "-2.632 0.462 0.064"}, "largest_force_left_eV/Å": 0.01}, "electrons_in_r²SCAN": {"net_spin_μB": 0, "least_gap_within_one_spin_at_the_k_point_eV": 2.84, "energies_of_other_net_spins_above_it_unrelaxed_eV": {"2 μB": 2.48}}, "top_of_the_host's_phonon_bands_in_r²SCAN": "786 cm⁻¹, from the force constants of a perfect cell of 144 sites. Those lack the long-range field of the longest longitudinal optical waves, which may lie higher, or in a gap. Without that field a gap among the optical bands can also close, and a mode in it then isn't listed.", "local_modes": [{"r²SCAN_wavenumber_cm⁻¹": 896, "degeneracy": 1, "lies": "14% above the host's phonon bands", "motion": "It mainly stretches Ti#2–C#1.", "shares_of_its_kinetic_energy": {"C#1": 0.81, "Ti#2": 0.07, "O#8": 0.02}, "moves_for_a_longest_of_1": {"C#1": "0.70 0.38 0.60", "Ti#2": "-0.10 -0.06 -0.09", "O#6": "0.06 0.02 -0.05", "O#7": "0.03 -0.01 -0.11", "O#8": "-0.05 -0.14 -0.03", "O#9": "-0.05 0.04 0.04"}, "changes_of_bonds_with_those_moves": {"C#1–Ti#2": 1.14, "C#1–Hf#3": -0.27, "C#1–Hf#4": -0.29, "C#1–Hf#5": -0.72, "C#1–O#6": 0.56, "C#1–O#7": -0.77, "C#1–O#8": -0.82, "C#1–O#9": 0.67}, "isotopes_in_r²SCAN": [{"change": "¹³C in place of ¹²C at C#1", "wavenumber_cm⁻¹": 868, "shift_cm⁻¹": -28.1}, {"change": "⁴⁶Ti in place of ⁴⁸Ti at Ti#2", "wavenumber_cm⁻¹": 897, "shift_cm⁻¹": 1.3}], "by_method_cm⁻¹": {"r²SCAN": 896, "HSE06": 918, "PBEsol": 867, "RPBE": 884, "r²SCAN in the larger cell": 896}, "methods'_range_as_%_of_their_mean": 5.7}], "light_atoms_in_r²SCAN": [{"atom": "C#1", "neighbours_Å": {"Ti#2": 1.861, "Hf#3": 2.16, "Hf#4": 2.197, "Hf#5": 2.202, "O#6": 2.607, "O#7": 2.655, "O#8": 2.661, "O#9": 2.673}, "principal_axes": [{"axis": "-0.71 -0.36 -0.61", "force_constant_eV/Å²": 30.4, "own_wavenumber_cm⁻¹": 831, "quartiles_cm⁻¹": [900, 900, 900]}, {"axis": "-0.63 -0.06 0.77", "force_constant_eV/Å²": 18.9, "own_wavenumber_cm⁻¹": 654, "quartiles_cm⁻¹": [580, 720, 740]}, {"axis": "0.32 -0.93 0.18", "force_constant_eV/Å²": 15.9, "own_wavenumber_cm⁻¹": 600, "quartiles_cm⁻¹": [520, 600, 700]}]}], "bonds_by_method_Å": {"C#1–Ti#2": {"r²SCAN": 1.861, "HSE06": 1.842, "PBEsol": 1.872, "RPBE": 1.867, "r²SCAN in the larger cell": 1.861}}, "host_crystal": {"primitive_cell_Å": ["0.0000 5.0301 0.0000", "0.0000 0.0000 5.0588", "5.2461 0.0000 0.0000"], "supercell_matrices": {"96 sites": [[0, 0, 2], [1, 2, 0], [-2, 0, 1]]}}, "run_times": ["r²SCAN relaxation, force constants and local modes, in VASP, in the small cell (96 atoms): 2,591 s on 16 vCPUs (AMD EPYC).", "HSE06 relaxation and displacements, in VASP, in the small cell (96 atoms): 5,224 s on 32 vCPUs (AMD EPYC).", "PBEsol relaxation and displacements, in VASP, in the small cell (96 atoms): 770 s on 16 vCPUs (AMD EPYC).", "RPBE relaxation and displacements, in VASP, in the small cell (96 atoms): 932 s on 16 vCPUs (AMD EPYC).", "r²SCAN relaxation and displacements, in VASP, in the main cell (144 atoms): 2,461 s on 32 vCPUs (AMD EPYC).", "r²SCAN single point at another spin, in VASP, in the small cell (96 atoms): 212 s on 32 vCPUs (AMD EPYC)."]}